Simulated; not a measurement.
{"formula": "La3MnC3", "space_group": "Cmcm", "property": "altermagnetism and spin splitting", "method": {"name": "r²SCAN", "program": "dft", "known_error": "Its classing of a given order agreed with a second analysis for all 137 antiferromagnets in our tests, so it is as sure as the calculated order and structure."}, "notes": ["The remaining notes are on the crystal's structure and ground state.", "r²SCAN can give a metal moments that are too large, or that the real one lacks, and can choose the wrong order."], "values": {"is_altermagnet": false, "largest_spin_moment_within_a_sphere_μB": 0.71}, "structure": {"cell": {"a": 8.798, "b": 10.766, "c": 5.532}, "sites": [["La", "4c", 0, 0.1105, 0.25], ["La", "8g", 0.2035, 0.378, 0.25], ["Mn", "4c", 0, 0.7018, 0.25], ["C", "4c", 0, 0.8734, 0.25], ["C", "8g", 0.1851, 0.6339, 0.25]], "relaxed_in": "r²SCAN", "starting_structure": "a guess, made by putting other elements into a known structure and scaling its cell"}, "ground_state": {"method": "r²SCAN", "program": "dft", "energy_above_hull_meV_per_atom": 94, "magnetic_order": "antiferromagnetic"}, "notes_on_the_results": {"notes": ["In the calculated order, spins are opposed in all of the Mn–Mn pairs at 5.15 Å and in all at 5.30 Å. The real crystal's pattern can be another.", "It isn't an altermagnet, since an inversion takes one spin's atoms to the other's, which makes the two spins' bands the same at every k-point. None of the orders that were searched is one."]}}